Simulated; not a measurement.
{"formula": "Sr10Pd", "space_group": "C2/m", "property": "plasma frequency and Fermi velocity", "method": {"name": "r²SCAN", "program": "The DFT code and BoltzTraP2 26.3.1", "known_error": "In our tests on 28 metals, its plasma frequencies missed the measured ones by 13% in the median and were mostly too high, most of all in the magnets Fe and FeSn, at 1.7 and 2.6 times the measured."}, "notes": ["BoltzTraP2 interpolated the bands from 330 irreducible k-points. The sums over the Fermi surface are at 300 K, without spin–orbit coupling. The plasma frequency is Drude's, unscreened. All electrons are taken to have one mean free path λ, which isn't calculated. Correlations that make electrons heavier are left out.", "These are the figures of the magnetic order that is given, and can change much with that order.", "The remaining notes are on the crystal's structure and ground state.", "r²SCAN can give a metal moments that are too large, or that the real one lacks, and can choose the wrong order."], "caution": "The crystal's structure or ground state is in some doubt; see the notes after the results.", "values": {"plasma_frequency_eV": 1.29, "rms_fermi_velocity_1e5_m_per_s": 2.41, "resistivity_times_mean_free_path_1e-16_ohm_m2": 79.0, "lowest_plasma_frequency_eV": 0.97, "highest_plasma_frequency_eV": 1.46, "resistivity_times_mean_free_path_along_best_axis_1e-16_ohm_m2": 66.3, "resistivity_times_mean_free_path_along_worst_axis_1e-16_ohm_m2": 116, "spin_polarisation_of_current_percent": -5}, "structure": {"cell": {"a": 7.527, "b": 21.596, "c": 7.529, "beta": 109.79}, "sites": [["Sr", "4i", 0.2444, 0, 0.7559], ["Sr", "8j", 0.2471, 0.0989, 0.2473], ["Sr", "8j", 0.2488, 0.2995, 0.2503], ["Pd", "2a", 0, 0, 0]], "relaxed_in": "r²SCAN", "starting_structure": "a guess, made by putting other elements into another crystal's structure, and relaxing or resizing it with learned potentials"}, "ground_state": {"method": "r²SCAN", "program": "dft", "energy_above_hull_meV_per_atom": 0, "magnetic_order": "ferromagnetic"}, "notes_on_the_results": {"notes": ["The plasma frequency is 1.46 eV at 4° from [101], 1.38 at 4° from [10−1] and 0.97 along b, with a root mean square of 1.29.", "The resistivity times λ is 66.3 × 10⁻¹⁶ Ω m² at 4° from [101], 69.9 at 4° from [10−1] and 116 along b, with a harmonic mean of 79.0.", "The mean plasma frequency is 0.89 eV for the majority spin and 0.93 eV for the minority spin, which add in squares. In these sums the two spins have 0.26 and 0.32 states per eV and atom, with root-mean-square velocities of 2.48 and 2.34 × 10⁵ m/s. With one relaxation time, the current's spin polarisation is 5%, in favour of the minority spin.", "The remaining notes are on the crystal's structure and ground state.", "A distortion to a lower symmetry shifts atoms by up to 0.02 Å, which is averaged out in the structure that is given."]}, "run_times": {"this_property": ["r²SCAN single point with band energies, 5 runs (11 atoms, 192 k-points, spin-polarised): from 3.5 min (bands at 48 k-points) to 4.8 min (bands at 122 k-points) on 16 vCPUs (AMD EPYC), summing to 22 min.", "BoltzTraP2, band interpolation and Boltzmann transport, 3 runs (11 atoms, 19 bands): from 3 s (330 irreducible k-points) to 4 s (122 irreducible k-points) on 4 vCPUs (AMD EPYC), summing to 11 s.", "Together these used 5.9 vCPU-hours."]}}